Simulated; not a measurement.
{"title": "Diffusion of H through V, as an interstitial", "series": ["H in elemental metals, between the sites", "Light impurities in V, between the sites"], "method": "Plane-wave PAW DFT in VASP 6.6.1, in a neutral periodic cell of the ideal crystal, of fixed size, with no spin–orbit coupling. The supercells have no spin, though PBEsol tested the guest's main structures for a moment. The learned potentials PET-OMat-S 1.0 and PET-MAD-S 1.6 proposed structures and shaped the optimiser's steps, and give none of the values. r²SCAN relaxed them with quicker settings: a coarse 2×2×2 k-mesh, a smearing of 0.2 eV, a cutoff of 400 eV, and softer PAW datasets, some with fewer semicore shells. Those also gave the guest's force constants, by central differences with the host held still. Its final energies are single points at 500 eV, with the recommended or harder datasets, on a 5×5×5 mesh in the coarse mesh's density (Harris's energy), extrapolated from a smearing of 0.1 eV to none. For those each structure was given any symmetry that it had within 0.1 Å, and stretched to those datasets' lattice, which was relaxed at 800 eV. r²SCAN+rVV10, PBEsol and RPBE gave single points at those structures on the coarse mesh, stretched to each one's own lattice (for r²SCAN+rVV10 only to first order, by the pressure), and take r²SCAN's correction for the mesh and its force constants. Each relaxed its own gases and elements.", "search": "Between them the potentials found 4 forms and tried 57 paths. r²SCAN's runs on those that could matter numbered 4 for single points, 2 for relaxations and 2 for searches for saddles. Each new saddle that converged was followed down to its ends. Twenty random cases were searched again, harder and from another seed but with the same potentials. They gave no path that was over 0.02 eV (1%) lower. The guest may push out a host atom that stays near, but the crystal has no other defect. In a real film, grain boundaries are often much faster than the lattice.", "definitions": "A migration barrier is the highest saddle of the lowest path found on which the guest can travel without end in those directions, over its lowest form. Directions are on the conventional cell's three axes. The diffusivity is a lone interstitial's, from harmonic transition-state theory for each hop found, summed over the crystal's network of them. It counts only the guest's own vibrations, and leaves out the host's, tunnelling, recrossing, expansion, melting and changes of phase. The theory fails where a barrier is under a few kT, and an error of 0.1 eV is 0.75 decades at 400 °C. The activation energy and D₀ are those of the tangent to ln D against 1/kT. The permeability is the interstitials' steady flux times a film's thickness, with 1 bar of each named gas on one side and no guest on the other. It assumes a dilute solution, surfaces in equilibrium with the gases, and that no compound of the guest forms, so under a reactive gas it's only a coefficient, to be scaled down to the guest's real activity. A relaxation volume is the defect's swelling of the crystal at a fixed shape: the rise in the cell's pressure times its volume, over the bulk modulus for an even scaling of the perfect crystal. A free crystal's can differ much where the crystal is anisotropic or its atoms shift under pressure, and a small one even in sign. The strain energy is roughly what the even swelling would release, and hasn't been taken off.", "known_errors": "The main method was set against measurements of hydrogen in metals: 7 activation energies were off by 22% on average (0.05 eV, at worst 0.19, and 5 too high), and their changes between hosts by 44%, with the right sign in 11 of the 12 large ones; 6 diffusivities were off by 0.3 decades on average (at worst 0.6, and 4 too high). That missed our marks for the activation energies. Any other quantity here is unchecked. In tests, a still finer mesh moved barriers by up to 0.04 eV (3%) in eight cases, harder datasets at 600 eV by up to 0.01 eV (1%) in six, and a self-consistent density by as much in five. The fine mesh's own correction can be 0.2 eV (about 10%), so the path that the coarse one chose may not be quite the lowest. The cell's size wasn't tested. Relaxation volumes come from the coarse mesh, and were up to 12% off for five interstitials, and probably about 20% for copper's vacancy, though one doubtful test gave 50%. A hop that seemed to lie well under the highest had only one single point, which can miss its top.", "doubts": ["In tests with spin in another program, r²SCAN gave this crystal moments, alone or around a vacancy, which are probably an error of that functional. These runs leave them out.", "Some of these results are doubtful; see the notes after them."], "host": {"name": "V", "structure": "body-centred cubic", "space_group": "Im-3m (229)", "r²SCAN lattice constants, Å": [2.986, 2.986, 2.986], "r²SCAN bulk modulus, under a uniform stretch with no relaxation, GPa": 194, "supercell": "108 sites, about 13 Å or more from their images"}, "traps": "In r²SCAN, a vacancy binds this guest by 0.33 eV. Such traps lower the effective diffusivity, but not the steady permeation by interstitials.", "values": {"migration barrier in all three dimensions, eV": {"static": {"r²SCAN": 0.1, "r²SCAN+rVV10": 0.1, "PBEsol": 0.1, "RPBE": 0.1}, "with zero-point energies": {"r²SCAN": 0.05, "r²SCAN+rVV10": 0.05, "PBEsol": 0.04, "RPBE": 0.05}}, "agreement": "r²SCAN, r²SCAN+rVV10, PBEsol and RPBE put the lowest static barrier from 0.10 to 0.10 eV, a spread of 0% of r²SCAN's value.", "diffusivity": {"log₁₀ D, with D in m²/s": {"100 °C": {"r²SCAN": -7.9, "r²SCAN+rVV10": -7.9, "PBEsol": -7.8, "RPBE": -7.9}, "400 °C": {"r²SCAN": -7.4, "r²SCAN+rVV10": -7.4, "PBEsol": -7.3, "RPBE": -7.4}, "800 °C": {"r²SCAN": -7.1, "r²SCAN+rVV10": -7.1, "PBEsol": -7.1, "RPBE": -7.1}}, "activation energy at 400 °C, eV": {"r²SCAN": 0.09, "r²SCAN+rVV10": 0.09, "PBEsol": 0.08, "RPBE": 0.09}, "log₁₀ D₀ at 400 °C, with D₀ in m²/s": {"r²SCAN": -6.7, "r²SCAN+rVV10": -6.7, "PBEsol": -6.7, "RPBE": -6.7}}, "r²SCAN's diffusivity of deuterium over that of H": {"100 °C": 0.58, "400 °C": 0.67, "800 °C": 0.7}, "log₁₀ of the permeability, in atoms m⁻¹ s⁻¹": {"under H₂": {"100 °C": {"r²SCAN": 23.7, "r²SCAN+rVV10": 24.1, "PBEsol": 24.3, "RPBE": 20.5}, "400 °C": {"r²SCAN": 21.7, "r²SCAN+rVV10": 21.9, "PBEsol": 22.0, "RPBE": 20.0}, "800 °C": {"r²SCAN": 20.8, "r²SCAN+rVV10": 20.9, "PBEsol": 21.0, "RPBE": 19.7}}}}, "the lowest form, in r²SCAN": {"form": "The guest lies 1.67 Å from the nearest site, which is one of V.", "guest's nearest atoms' distances, Å": {"V": [1.76, 1.76, 1.76, 1.76]}, "guest's Bader charge, e": -0.73, "guest's Bader volume, Å³": 4.4, "quanta of the guest's vibrations, meV": [127, 191, 191], "relaxation volume, Å³": 2.6, "strain energy of the fixed cell, eV": 0.0, "atoms around the guest (x y z from it, Å)": "V 0.00 -1.57 -0.79; V -1.57 0.00 0.79; V 0.00 1.57 -0.79; V 1.57 0.00 0.79; V 1.51 0.00 -2.27; V 0.00 -1.51 2.27; V 0.00 1.51 2.27; V -1.51 0.00 -2.27; V -3.00 1.49 -0.75; V 1.49 -3.00 0.75; V 3.00 -1.49 -0.75; V -1.49 3.00 0.75; V 3.00 1.49 -0.75; V 1.49 3.00 0.75; V -3.00 -1.49 -0.75; V -1.49 -3.00 0.75"}, "the highest saddle for travel in all three dimensions, in r²SCAN": {"on a hop in which": "the guest moves 1.06 Å", "form": "The guest lies 1.54 Å from the nearest site, which is one of V.", "guest's nearest atoms' distances, Å": {"V": [1.72, 1.72, 1.8, 2.13, 2.13]}, "guest's Bader charge, e": -0.71, "guest's Bader volume, Å³": 4.4, "quanta of the guest's vibrations across the path, meV": [143, 252], "relaxation volume, Å³": 2.6, "strain energy of the fixed cell, eV": 0.0, "atoms around the guest (x y z from it, Å)": "V -1.66 0.31 0.31; V 1.66 0.31 0.31; V 0.00 -1.27 -1.27; V 0.00 1.75 -1.21; V 0.00 -1.21 1.75; V 0.00 1.80 1.80; V 1.50 0.26 -2.72; V 1.50 -2.72 0.26; V -1.50 0.26 -2.72; V -1.50 -2.72 0.26; V 3.02 -1.23 -1.23; V -3.02 -1.23 -1.23"}, "path": {"about": "These hops can be repeated without end, with any steps between forms that differ by under 0.35 Å, which are taken to have no barrier and aren't listed. Energies here are r²SCAN's with the quicker settings, which can be 0.1 eV or more off, over form A, which is the lowest. A form with no energy wasn't fully relaxed in DFT, and its shape may be a learned potential's.", "forms": {"A": {"energy, eV": 0.0, "form": "The guest lies 1.67 Å from the nearest site, which is one of V.", "guest's nearest atoms' distances, Å": {"V": [1.76, 1.76, 1.76, 1.76]}}}, "hops": [{"from": "A", "to": "A", "in which": "the guest moves 1.06 Å", "top, eV": 0.1}]}, "notes_on_the_results": {"doubts": ["With zero-point energies the barrier is under 2 kT at 400 °C, so the diffusivities are only rough."]}, "run_times": ["a perfect crystal, relaxed in r²SCAN in VASP, 3 runs (1 atoms): 53 to 103 s each on 32 vCPUs (AMD EPYC, Intel Xeon).", "a perfect crystal, relaxed in PBEsol in VASP, 2 runs (1 atoms): 34 to 40 s each on 32 vCPUs (AMD EPYC, Intel Xeon).", "a perfect crystal, relaxed in RPBE in VASP, 2 runs (1 atoms): 36 to 37 s each on 32 vCPUs (Intel Xeon).", "a perfect crystal, relaxed in r²SCAN+rVV10 in VASP, 2 runs (1 atoms): 78 to 111 s each on 32 vCPUs (AMD EPYC).", "a reference gas, relaxed in r²SCAN in VASP, with its vibrations (2 atoms): 197 s on 16 vCPUs (AMD EPYC).", "a reference gas, relaxed in PBEsol in VASP, with its vibrations (2 atoms): 195 s on 16 vCPUs (AMD EPYC).", "a reference gas, relaxed in RPBE in VASP, with its vibrations (2 atoms): 90 s on 16 vCPUs (AMD EPYC).", "a reference gas, relaxed in r²SCAN+rVV10 in VASP, with its vibrations (2 atoms): 550 s on 16 vCPUs (AMD EPYC).", "single points in r²SCAN and r²SCAN+rVV10 in VASP, with Bader charges by critic2, and r²SCAN's levels on the fine mesh, 3 runs (108 to 109 atoms): 4,660 to 7,181 s each on 32 vCPUs (AMD EPYC).", "a PBEsol single point in VASP, on the coarse mesh, 3 runs (108 to 109 atoms): 1,324 to 1,646 s each on 16 vCPUs (AMD EPYC).", "a RPBE single point in VASP, on the coarse mesh, 3 runs (108 to 109 atoms): 1,405 to 1,564 s each on 16 vCPUs (Intel Xeon).", "a search for forms and paths with the learned potential PET-OMat-S 1.0, which only proposes structures (109 atoms): 396 s on 8 vCPUs (AMD EPYC).", "a search for forms and paths with the learned potential PET-MAD-S 1.6, which only proposes structures (109 atoms): 963 s on 8 vCPUs (AMD EPYC).", "the choice of the next runs, with any further paths from the learned potential PET-OMat-S 1.0, 4 runs: 2 to 3 s each on 4 vCPUs (AMD EPYC).", "a r²SCAN single point in VASP, to screen a proposed structure, 4 runs (109 atoms): 885 to 1,566 s each on 16 vCPUs (AMD EPYC, Intel Xeon).", "a r²SCAN relaxation in VASP, with the guest's force constants, 2 runs (109 atoms): 3,771 to 9,204 s each on 32 vCPUs (AMD EPYC).", "a r²SCAN search for a saddle in VASP, with the guest's force constants and a descent to its ends, 2 runs (109 atoms): 4,986 to 8,367 s each on 32 vCPUs (AMD EPYC).", "PBEsol single points in VASP, with and without spin, 2 runs (109 atoms): 3,577 to 3,692 s each on 16 vCPUs (AMD EPYC)."]}